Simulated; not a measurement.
{"series": "Substitutional Sn at the 1/2⟨111⟩ edge dislocation in bcc elements", "what_changes": "the host", "about": "These values are gathered from the members' own records, and the series may have further members that aren't given here. A pair of members is compared in the methods that have both. The methods disagree on it if two put it in opposite orders, each by more than any stated margin, and it's otherwise too close to tell if one is within that margin. Signs are counted likewise. A percentage is null where the mean size is within the margin. Agreement between methods doesn't show that they're right.", "quantities": [{"quantity": "the binding energy at the best place found, in eV (positive for attraction)", "methods_and_checks": ["Plane-wave PAW DFT, on periodic arrays of dislocations 1 to 4 nm apart. PBEsol relaxed the structures, or RPBE those of Fe, Co and Ni, and the other methods are single points. This kind of calculation narrowly missed its check against measurements. r²SCAN gave 9 of 13 bindings within a factor of 1.5 (median error 18%), while H in Al, N in Fe, O in Ta and Ag in Al were 36 to 70% too weak. Differences between like cases had 13 of 16 signs right, but a median error of 53%, where 50% was allowed. That covers only the hosts Al, Fe, Ni, Cu, Ag, Ta and W."], "members": [{"member": "Nb", "PBEsol": 0.08, "r²SCAN": -0.01, "RPBE": 0.09}, {"member": "Mo", "PBEsol": 1.1, "r²SCAN": 1.12, "RPBE": 1.12}, {"member": "Ta", "PBEsol": 0.2, "r²SCAN": 0.1, "RPBE": 0.19}, {"member": "W", "PBEsol": 1.61, "r²SCAN": 1.69, "RPBE": 1.64}], "agreement": {"margin": 0.03, "all methods": {"on_each_member's_sign": {"agree": 3, "disagree": 0, "too_close_to_tell": 1}, "on_each_pair's_order": {"agree": 6, "disagree": 0}}, "r²SCAN against PBEsol": {"on_each_member's_sign": {"agree": 3, "disagree": 0, "too_close_to_tell": 1}, "on_each_pair's_order": {"agree": 6, "disagree": 0}, "mean_difference": -0.0225, "mean_absolute_difference_as_percent_of_the_mean_size": 9.7, "mean_absolute_difference_in_changes_between_members_as_percent_of_their_mean_size": 11.8}, "RPBE against PBEsol": {"on_each_member's_sign": {"agree": 4, "disagree": 0}, "on_each_pair's_order": {"agree": 6, "disagree": 0}, "mean_difference": 0.0125, "mean_absolute_difference_as_percent_of_the_mean_size": 2.3, "mean_absolute_difference_in_changes_between_members_as_percent_of_their_mean_size": 2.4}}}]}